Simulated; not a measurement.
{"film": "amorphous In–Ga oxide (In:Ga = 3:1)", "defect": "an added H₂ molecule", "series": "H₂ molecules in amorphous In–Ga oxide (In:Ga = 3:1), from site to site", "method": "Plane-wave PAW DFT in our DFT code, at the one k-point (¼, ¼, ¼) and at the film's own fixed lattice. r²SCAN found the structures, with the middle of a smooth cutoff at 330 eV in the searches and then at 540 eV. HSE06, DD-PBE0 and HISS are single points at those structures, at 510 eV. DD-PBE0 has 1/ε∞ = 0.255 of exact exchange, by the film's calculated ε∞, and HISS is a double range-separated hybrid. An even number of electrons was relaxed without spin, and then tested for a lower magnetic state in r²SCAN, but in the hybrids only at saddles with a narrow gap. \"HSE06, relaxed\" is no single point, but has each structure converged again in HSE06. At each charge DFT relaxed starting structures about the site, and for a full shell that stayed there a learned potential proposed more. The lowest form at the site was taken, which needn't be the lowest in the cell. Where hops were searched, it then settled, step by step, into any lower minimum that it reaches with its electrons kept, either over less than 0.2 eV or, if that minimum is no hop away, by a way no higher than its lowest hop. Values are for the settled form unless they say otherwise. Only intact H₂ was searched, and a split pair may lie lower. Its turning is treated as a harmonic vibration, which is crude in a wide void. A hop moves an O or H by over 1.5 Å to another site, or changes what an H is bonded to. It keeps any trapped electrons at every minimum and saddle on its way, and in r²SCAN has a barrier back of at least 0.15 eV. Its barrier is r²SCAN's highest saddle over the start, with no zero-point energy or correction for images. Where it has several, those within 0.1 eV of that one were tested too, and some lower ones, as where its prefactor is large. Its rate adds the waiting time over any of them that lengthens the wait by a quarter or more in some method. An untested one may still be the slowest. A rate is along that one way, and counts no time in any minimum but the start. A hop's end may fall further. A single hop may be undone, so these aren't the activation energies of diffusion. Climbing-image nudged elastic bands (NEBs) ran towards the likeliest neighbouring minima. A saddle was sought at each hump, and any that converged was relaxed down both sides, until saddles, or NEBs with no hump, joined the two ends, or a few rounds had run. The lowest hops found are given, with each sort of end in turn. Rates are from harmonic transition-state theory with quantum modes and no thermal expansion, times Skodje and Truhlar's tunnelling factor for a parabolic barrier. A prefactor is one saddle's rate divided by exp(−barrier/kT), so it includes the zero-point energy, which the barrier leaves out. Every method's rate has r²SCAN's prefactor, in which any other mode within 15 cm⁻¹ of zero counts as 15. The modes are the whole cell's, at the lower cutoff. Structures and charges are r²SCAN's. In, Ga and Zn count as bonded to O within 2.65, 2.35 and 2.5 Å, and to H within 2.45, 2.2 and 2.25. A bond to O is broken or made if it passes that by 0.15 Å on both sides. Coordinates are in Å from the O, the vacant site, the H or the middle of two H.", "film's_making": "The film is modelled by 8 cubic, periodic and stoichiometric cells of 180 atoms, with no surface and no hydrogen of their own. A learned potential cooled each from a melt, at 10 K/ps from 1,900 to 700 K, at no pressure. r²SCAN relaxed the cells to zero pressure, though a cube keeps a shear stress of about 1 GPa, and aged them: it put a vacancy (neutral, and +2) or a proton at each O, or a hydride beside each metal atom, relaxed, undid that and relaxed again, and kept any form that was over 0.04 eV lower with no O–O or metal–metal bond. A wider search can still find lower ones. A sputtered or ALD film isn't made so, and its structure may differ.", "known_errors": "At 34 sites r²SCAN's search was repeated with twice the effort and another seed. Of their 50 lowest barriers, 37 stayed within 0.05 eV. The rest moved by a median of 24%, and three several-fold, mostly as the defect began in another form. At the full cutoff and with opposite finite differences, 12 hops' r²SCAN prefactors moved by 0.08 of a decade (root mean square; 20%), but the harmonic approximation itself wasn't tested. Converged again in cells eight times as large, in r²SCAN at the lower cutoff, 61 barriers moved by 0.10 eV (root mean square; 12% of their mean), and most where the defect rearranges the film widely. Nine more had saddles whose filled level lay over r²SCAN's conduction edge or within 0.3 eV of it, and at least four of those ionised. Even with their electrons kept at the defect, the nine fell by 25% on average (17% in HSE06 at those structures), and two by over 75%. At the same structures, 31 r²SCAN barriers differed in VASP by 0.05 eV (root mean square; 6%). Against the RPA at the same structures, 36 barriers of defects with H were on average 12% lower in r²SCAN, and 7 to 8% in HSE06 and DD-PBE0, while HISS's scattered by 12%. For 24 of bare vacancies, the root mean square difference was 5% in HSE06 and DD-PBE0, 10% in r²SCAN and 14% in HISS.", "lab_check": "We found no measured barrier or rate that is known to be this defect's, so these values are unchecked. Models of films' anneals and transistors' drift that were built on like calculations have missed their tests against measurements.", "cell": {"atoms": "In54 Ga18 O108", "side_Å": 13.35, "film's_density_g/cm³": 6.51}, "site": "cell 3, site 104, an O that was chosen beside its cell's widest void", "charges": [{"charge": "0", "start": {"hydrogen_is": "H₂", "hydrogen": [{"nearest_O_Å": 2.172, "other_H_Å": 0.748, "Bader_charge_e": 0.05}, {"nearest_O_Å": 2.387, "other_H_Å": 0.748, "Bader_charge_e": -0.06}]}, "search": "33 relaxations at neighbouring places, 28 NEBs and 34 saddles", "hops": [{"hop": "from H₂ to one H on metal and a hydroxyl", "saddles_on_the_way": 1, "H_moves_Å": [1.05, 0.42], "film's_change": {"furthest_move": "Ga by 0.99 Å", "move_over_0.5_Å": "1 Ga", "bonds_broken": "1 In–O and 1 Ga–O", "bonds_made": "1 In–O"}, "saddle": {"its_unstable_mode_moves_most": "Ga", "hydrogen": [{"nearest_O_Å": 1.258, "next_O_Å": 2.71, "between_those_O_Å": 2.67, "nearest_O's_metals": "Ga at 1.85 Å (4 O), In at 2.18 Å (6 O), In at 2.24 Å (6 O)", "other_H_Å": 0.968, "Bader_charge_e": 0.43}, {"nearest_O_Å": 2.22, "its_metals": "Ga at 1.77 Å (4 O)", "other_H_Å": 0.968, "Bader_charge_e": -0.42}], "atoms_within_3.5_Å_of_the_moving_H_xyz": "H 0.00 0.00 0.00; H -0.05 0.27 0.93; O 0.10 -0.18 -1.24; Ga -1.62 -0.14 -1.90; Ga -0.34 -0.49 2.50; O 2.60 -0.62 -0.41; In 1.86 1.03 -1.71; O -2.73 -0.49 -0.54; O 0.60 -1.99 2.03; O 1.75 2.42 -0.03; In 1.33 -1.95 -1.83; O -1.45 2.73 -0.37; O -2.16 0.01 2.49; In 2.61 -1.56 1.58; O 0.67 -3.35 -0.44; Ga 0.29 3.42 -0.63", "imaginary_wavenumber_cm⁻¹": 653}, "end": {"hydrogen_is": "one H on metal and a hydroxyl", "hydrogen": [{"nearest_O_Å": 1.005, "next_O_Å": 2.62, "between_those_O_Å": 2.7, "nearest_O's_metals": "Ga at 1.89 Å (4 O), In at 2.22 Å (6 O), In at 2.27 Å (6 O)", "other_H_Å": 1.348, "Bader_charge_e": 0.58}, {"nearest_O_Å": 2.304, "its_metals": "Ga at 1.57 Å (3 O)", "other_H_Å": 1.348, "Bader_charge_e": -0.43}]}, "end_over_the_start_eV": {"r²SCAN": 0.29, "HSE06": 0.21, "DD-PBE0": 0.21, "HISS": 0.22, "HSE06, relaxed": 0.2}, "barrier_eV": {"r²SCAN": 0.64, "HSE06": 0.7, "DD-PBE0": 0.71, "HISS": 0.88, "HSE06, relaxed": 0.7}, "barrier's_range_across_methods": {"eV": 0.24, "percent_of_their_mean": 34}, "repeats": [{"method": "Exact exchange with RPA correlation in our DFT code, on r²SCAN's orbitals, with a screening cutoff of 200 eV and at the same k-point and structures. The program warns of so coarse a mesh, but in one InGaZnO₄ cell a 2×2×2 one moved a level and two barriers by under 0.01 eV (about 1% of a barrier).", "barrier_eV": 0.92}], "zero-point_change_eV": -0.07, "rates": {"100 °C": {"prefactor_THz": 230.0, "log10_of_the_rate_per_second": {"r²SCAN": 5.7, "HSE06": 4.9, "DD-PBE0": 4.7, "HISS": 2.4, "HSE06, relaxed": 4.9}, "range_in_decades": 3.3, "H's_rate_over_D's": 2.4}, "250 °C": {"prefactor_THz": 110.0, "log10_of_the_rate_per_second": {"r²SCAN": 7.9, "HSE06": 7.3, "DD-PBE0": 7.1, "HISS": 5.5, "HSE06, relaxed": 7.3}, "range_in_decades": 2.4, "H's_rate_over_D's": 2.2}, "400 °C": {"prefactor_THz": 67.0, "log10_of_the_rate_per_second": {"r²SCAN": 9.1, "HSE06": 8.6, "DD-PBE0": 8.5, "HISS": 7.2, "HSE06, relaxed": 8.6}, "range_in_decades": 1.8, "H's_rate_over_D's": 2.0}}}, {"hop": "from H₂ to one H on metal and a hydroxyl", "saddles_on_the_way": 1, "H_moves_Å": [2.18, 0.4], "film's_change": {"furthest_move": "Ga by 1.17 Å", "move_over_0.5_Å": "1 Ga and 1 In", "bonds_broken": "2 In–O and 1 Ga–O", "bonds_made": "1 In–O"}, "saddle": {"its_unstable_mode_moves_most": "H", "hydrogen": [{"nearest_O_Å": 1.272, "next_O_Å": 2.51, "between_those_O_Å": 3.14, "nearest_O's_metals": "Ga at 1.83 Å (4 O), Ga at 1.90 Å (4 O)", "other_H_Å": 0.971, "Bader_charge_e": 0.42}, {"nearest_O_Å": 2.23, "its_metals": "Ga at 1.77 Å (4 O)", "other_H_Å": 0.971, "Bader_charge_e": -0.39}], "atoms_within_3.5_Å_of_the_moving_H_xyz": "H 0.00 0.00 0.00; H 0.77 0.28 0.52; O -0.97 -0.12 -0.81; Ga -0.13 0.32 -2.38; Ga 0.87 -0.14 2.24; O -0.95 0.46 2.28; O 1.60 0.27 -1.93; Ga -2.07 -1.66 -0.95; O -1.68 -2.15 0.77; In -2.37 1.49 0.88; O 1.91 -1.58 1.72; O -0.07 3.20 -0.73", "imaginary_wavenumber_cm⁻¹": 816}, "end": {"hydrogen_is": "one H on metal and a hydroxyl", "hydrogen": [{"nearest_O_Å": 0.971, "next_O_Å": 2.3, "between_those_O_Å": 2.58, "nearest_O's_metals": "Ga at 1.87 Å (4 O), Ga at 1.94 Å (4 O)", "other_H_Å": 2.626, "Bader_charge_e": 0.6}, {"nearest_O_Å": 2.496, "its_metals": "Ga at 1.54 Å (3 O)", "other_H_Å": 2.626, "Bader_charge_e": -0.37}]}, "end_over_the_start_eV": {"r²SCAN": 0.09, "HSE06": -0.05, "DD-PBE0": -0.05, "HISS": -0.12, "HSE06, relaxed": -0.06}, "barrier_eV": {"r²SCAN": 0.84, "HSE06": 0.82, "DD-PBE0": 0.83, "HISS": 0.92, "HSE06, relaxed": 0.82}, "barrier's_range_across_methods": {"eV": 0.1, "percent_of_their_mean": 11}, "zero-point_change_eV": -0.03, "rates": {"100 °C": {"prefactor_THz": 11.0, "log10_of_the_rate_per_second": {"r²SCAN": 1.7, "HSE06": 1.9, "DD-PBE0": 1.8, "HISS": 0.7, "HSE06, relaxed": 2.0}, "range_in_decades": 1.3, "H's_rate_over_D's": 2.6}, "250 °C": {"prefactor_THz": 5.5, "log10_of_the_rate_per_second": {"r²SCAN": 4.6, "HSE06": 4.8, "DD-PBE0": 4.7, "HISS": 3.9, "HSE06, relaxed": 4.8}, "range_in_decades": 0.9, "H's_rate_over_D's": 2.3}, "400 °C": {"prefactor_THz": 3.6, "log10_of_the_rate_per_second": {"r²SCAN": 6.2, "HSE06": 6.4, "DD-PBE0": 6.3, "HISS": 5.7, "HSE06, relaxed": 6.4}, "range_in_decades": 0.7, "H's_rate_over_D's": 2.1}}}, {"hop": "H₂ moves to another place", "saddles_on_the_way": 1, "H_moves_Å": [4.53, 3.76], "film's_change": {"furthest_move": "O by 0.35 Å"}, "saddle": {"its_unstable_mode_moves_most": "H", "hydrogen": [{"nearest_O_Å": 1.836, "its_metals": "Ga at 2.06 Å (4 O)", "other_H_Å": 0.746, "Bader_charge_e": -0.05}, {"nearest_O_Å": 1.753, "its_metals": "In at 2.40 Å (6 O)", "other_H_Å": 0.746, "Bader_charge_e": 0.01}], "atoms_within_3.5_Å_of_the_moving_H_xyz": "H 0.00 0.00 0.00; H -0.35 0.61 0.25; O 1.13 -0.65 -1.29; Ga -0.42 0.29 -2.00; Ga 2.04 -1.14 0.36; O 1.80 0.23 1.53; O -1.49 1.28 1.40; O -2.09 -0.27 -1.38; In -0.02 0.38 2.61; Ga -2.61 0.75 0.08; O -0.46 2.10 -1.97; O -0.63 -2.03 2.37; In 2.01 2.42 1.22", "imaginary_wavenumber_cm⁻¹": 446}, "end": {"hydrogen_is": "H₂", "hydrogen": [{"nearest_O_Å": 2.092, "its_metals": "In at 2.23 Å (6 O), In at 2.37 Å (6 O)", "other_H_Å": 0.754, "Bader_charge_e": -0.15}, {"nearest_O_Å": 1.757, "its_metals": "In at 2.32 Å (6 O)", "other_H_Å": 0.754, "Bader_charge_e": 0.11}]}, "end_over_the_start_eV": {"r²SCAN": 1.15, "HSE06": 1.08, "DD-PBE0": 1.07, "HISS": 1.03, "HSE06, relaxed": 1.09}, "barrier_eV": {"r²SCAN": 2.19, "HSE06": 2.09, "DD-PBE0": 2.09, "HISS": 2.07, "HSE06, relaxed": 2.09}, "barrier's_range_across_methods": {"eV": 0.12, "percent_of_their_mean": 6}, "zero-point_change_eV": 0.08, "rates": {"100 °C": {"prefactor_THz": 0.67, "log10_of_the_rate_per_second": {"r²SCAN": -17.8, "HSE06": -16.4, "DD-PBE0": -16.4, "HISS": -16.2, "HSE06, relaxed": -16.4}, "range_in_decades": 1.6, "H's_rate_over_D's": 1.0}, "250 °C": {"prefactor_THz": 1.1, "log10_of_the_rate_per_second": {"r²SCAN": -9.1, "HSE06": -8.1, "DD-PBE0": -8.1, "HISS": -7.9, "HSE06, relaxed": -8.1}, "range_in_decades": 1.2, "H's_rate_over_D's": 1.2}, "400 °C": {"prefactor_THz": 1.3, "log10_of_the_rate_per_second": {"r²SCAN": -4.3, "HSE06": -3.5, "DD-PBE0": -3.5, "HISS": -3.4, "HSE06, relaxed": -3.5}, "range_in_decades": 0.9, "H's_rate_over_D's": 1.3}}}]}], "note_on_the_runs": "A run of rough relaxations has up to four, with the time of all and the steps of the longest.", "run_times": ["rough r²SCAN relaxations of a search, in our DFT code, 9 runs (182 atoms): 79 to 458 s each on 8 vCPUs (AMD EPYC).", "rough r²SCAN bands, with their saddles and descents, in our DFT code, 28 runs (182 atoms): 451 to 2,510 s each on 8 vCPUs (AMD EPYC, Intel Xeon).", "r²SCAN saddle search and single point, in our DFT code, 3 runs (182 atoms): 251 to 402 s each on 8 vCPUs (AMD EPYC).", "single points in HSE06, DD-PBE0, HISS, with the search for lower states, in our DFT code, 6 runs (182 atoms): 43 to 58 s each on one H100.", "HSE06 saddle search and single point, in our DFT code, 3 runs (182 atoms): 31 to 42 s each on one H100.", "r²SCAN relaxation and single point, in our DFT code, 3 runs (182 atoms): 276 to 581 s each on 8 vCPUs (AMD EPYC, Intel Xeon).", "HSE06 relaxation and single point, in our DFT code, 3 runs (182 atoms): 25 to 28 s each on one H100.", "the whole cell's rough r²SCAN force constants, by finite differences, in our DFT code, 4 runs (182 atoms): 228 to 273 s each on one H100.", "single point with r²SCAN, then the RPA, in our DFT code, 2 runs (182 atoms): 354 to 358 s each on one H100."]}